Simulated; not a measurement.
{"property": "local vibrational modes of a defect", "host": "α-Al₂O₃", "formula": "Al2O3", "defect": "C on a site of Al paired with La on a site of Al", "symbol": "C_Al–La_Al", "charge": "-1", "space_group_of_the_host": "R-3c", "series": ["Local modes of C on a site of Al paired with another defect, in α-Al₂O₃", "Local modes of C_Al–La_Al in α-Al₂O₃, by charge", "Local modes of C_Al–La_Al(-1) across hosts"], "method": "Every value is calculated by DFT, and not measured, in the plane-wave PAW program VASP 6.6.1, and is in the meta-GGA r²SCAN unless it's under another method's name. The cell has 80 sites, on the lattice of r²SCAN in our DFT code, with one mean-value k-point, a cutoff of 500 eV and the PAW files Al, C_GW_new, La_GW and O_GW_new. Its charge has a uniform background, and its forces no correction for that. Each run began with a rough one in PBEsol, from neutral atoms, whose mismatch in charge can set off a BRMIX warning there. The form and spin that it starts from were the lowest at this charge in HSE06, in a search of many sites, shapes and spins in our DFT code, on an earlier build, in which this charge is stable for some Fermi levels. That leaves out states whose carrier spreads into the host's bands. Such a search misses a lower form in about 4% of cases. r²SCAN relaxed that start, and moved the light atom (C#1) by ±0.02 Å along three axes. The other force constants began as the perfect supercell's in r²SCAN, with guessed springs for new bonds. Those that a local mode needs were then calculated, by further moves along it, until at least 95% of it lay along calculated moves. That analysis is by our own code. To compare methods, the screened hybrid HSE06 and the GGAs PBEsol and RPBE were each set to relax the defect in that cell, and to move it there along the highest of those modes, up to three (only the highest of a degenerate set), allowing for a small change in their shape. All keep that one lattice. Each method's own would change its values. There is no dispersion term, spin–orbit coupling, temperature or zero-point expansion of the lattice.", "lab_check": "For modes of heavier atoms, r²SCAN passed a check against 45 measured lines in semiconductors, with none in an oxide. It found no mode for one. Its harmonic values of the rest were 2.0% off on average and 9% at worst, and its changes between defects in one host were 8% off, with the right sign in 269 of the 270 that were over 3%. HSE06 was about 2% off, and PBEsol and RPBE 3 to 4% too low. Over both H and heavier atoms, 45 isotope shifts were 4.6% off. Most of the measured lines were read in abstracts, reviews and tables, and no mode in a gap of the host's bands was among them.", "known_error": "In 95 defects in oxides, nitrides and other crystals with wide gaps, a cell of about twice this size changed local modes by 0.5% on average and 2.6% at most, but for one that relaxed otherwise. A 2×2×2 k-mesh changed those of about 120 defects by 0.2% on average and 3% at most. Harder PAW files at 950 eV changed 115 defects' modes by 0.5% on average and 7% at most. Moving every atom changed three defects' by at most 0.2%. A mode near a band's edge can count as local in one cell and not in another, and one can be missed if it's weakly localised, above all in a gap, or if it lies mostly on a displaced neighbour. Under 1,000 cm⁻¹ HSE06's values, which come from its forces, are now and then rough. ", "definitions": "A local mode here lies outside the perfect crystal's phonon bands (over 1% above their top, or in a gap and 2.5% clear of them), and has at least 30% of its kinetic energy on the light atoms and their neighbours. The defect's other atoms may have modes of their own, which are given apart, and only where they were calculated and lie over 2% above the bands. The point group is that of the atoms within about 3 Å of the defect, to 0.05 Å. Modes that it makes degenerate are given as one, at their mean, since the cell's shape and its k-points can split them, and can lower the point group too. Wavenumbers are harmonic unless they're called anharmonic, and are for each element's commonest isotope. Whether a mode shows in infrared absorption or Raman scattering isn't calculated. A light atom's force constants and own wavenumbers are with every other atom held, along its three principal axes, and aren't lines of a spectrum. Its quartiles are those of the wavenumbers among which its kinetic energy along that axis is shared once all atoms move. Inside the host's bands these are rough, since they rest mostly on the perfect crystal's force constants, and are no sharp lines. A small v is a vacancy.", "structure_in_r²SCAN": {"shape": "One C lies 0.64 Å from a 6-fold site of Al, with 2 O at 1.35 to 1.36 Å. One La lies 0.65 Å from a 6-fold site of Al, with 10 O at 2.11 to 3.00 Å and 1 C at 2.98 Å. Those two atoms are 2.98 Å apart.", "point_group": "C1", "atoms_Å": {"C#1": "0.000 0.000 0.000", "O#2": "0.497 -1.165 -0.482", "O#3": "0.731 1.035 -0.483", "La#4": "-0.449 2.876 -0.661"}, "largest_force_left_eV/Å": 0.006}, "electrons_in_r²SCAN": {"net_spin_μB": 0, "least_gap_within_one_spin_at_the_k_point_eV": 2.78, "energies_of_other_net_spins_above_it_unrelaxed_eV": {"2 μB": 1.33}}, "top_of_the_host's_phonon_bands_in_r²SCAN": "877 cm⁻¹, from the force constants of a perfect cell of 190 sites. Those lack the long-range field of the longest longitudinal optical waves, which may lie higher, or in a gap. Without that field a gap among the optical bands can also close, and a mode in it then isn't listed.", "local_modes": [{"r²SCAN_wavenumber_cm⁻¹": 1126, "degeneracy": 1, "lies": "28% above the host's phonon bands", "shares_of_its_kinetic_energy": {"C#1": 0.56, "O#2": 0.22, "O#3": 0.18}, "moves_for_a_longest_of_1": {"C#1": "-0.82 0.05 0.57", "O#2": "0.35 -0.32 -0.26", "O#3": "0.35 0.24 -0.25"}, "changes_of_bonds_with_those_moves": {"C#1–O#2": 1.05, "C#1–O#3": 1.07}, "direction_of_C#1's_move": "55° from the c axis", "isotopes_in_r²SCAN": [{"change": "¹³C in place of ¹²C at C#1", "wavenumber_cm⁻¹": 1102, "shift_cm⁻¹": -24.1}], "by_method_cm⁻¹": {"r²SCAN": 1126, "HSE06": 1188, "PBEsol": 1087, "RPBE": 1082}, "methods'_range_as_%_of_their_mean": 9.5}, {"r²SCAN_wavenumber_cm⁻¹": 1035, "degeneracy": 1, "lies": "18% above the host's phonon bands", "motion": "C#1 moves to and fro between O#2 and O#3, lengthening one distance as it shortens the other: an asymmetric stretch.", "shares_of_its_kinetic_energy": {"C#1": 0.54, "O#2": 0.17, "O#3": 0.12}, "moves_for_a_longest_of_1": {"C#1": "0.12 0.99 -0.02", "O#2": "0.19 -0.42 -0.17", "O#3": "-0.28 -0.23 0.18"}, "changes_of_bonds_with_those_moves": {"C#1–O#2": 1.29, "C#1–O#3": -1.22}, "direction_of_C#1's_move": "89° from the c axis", "isotopes_in_r²SCAN": [{"change": "¹³C in place of ¹²C at C#1", "wavenumber_cm⁻¹": 1014, "shift_cm⁻¹": -21.6}], "by_method_cm⁻¹": {"r²SCAN": 1035, "HSE06": 1107, "PBEsol": 1019, "RPBE": 1004}, "methods'_range_as_%_of_their_mean": 9.9}], "light_atoms_in_r²SCAN": [{"atom": "C#1", "neighbours_Å": {"O#2": 1.355, "O#3": 1.356}, "angle_between_them_°": 109, "principal_axes": [{"axis": "0.83 0.11 -0.54", "force_constant_eV/Å²": 36.8, "own_wavenumber_cm⁻¹": 914, "quartiles_cm⁻¹": [560, 1130, 1130]}, {"axis": "-0.07 0.99 0.10", "force_constant_eV/Å²": 30.1, "own_wavenumber_cm⁻¹": 826, "quartiles_cm⁻¹": [430, 1040, 1040]}, {"axis": "-0.55 0.04 -0.83", "force_constant_eV/Å²": 9.8, "own_wavenumber_cm⁻¹": 471, "quartiles_cm⁻¹": [320, 480, 560]}]}], "bonds_by_method_Å": {"mean from C#1 to O#2 and O#3": {"r²SCAN": 1.355, "HSE06": 1.34, "PBEsol": 1.361, "RPBE": 1.368}}, "host_crystal": {"primitive_cell_Å": ["-4.7596 0.0000 0.0000", "2.3798 -4.1219 0.0000", "-2.3798 1.3740 4.3321"], "supercell_matrices": {"80 sites": [[-2, -2, 0], [-2, 0, 0], [0, 0, -2]]}}, "run_times": ["r²SCAN relaxation, force constants and local modes, in VASP, in the small cell (80 atoms): 1,386 s on 16 vCPUs (AMD EPYC).", "HSE06 relaxation and displacements, in VASP, in the small cell (80 atoms): 2,624 s on 16 vCPUs (AMD EPYC).", "PBEsol relaxation and displacements, in VASP, in the small cell (80 atoms): 447 s on 16 vCPUs (AMD EPYC).", "RPBE relaxation and displacements, in VASP, in the small cell (80 atoms): 379 s on 16 vCPUs (Intel Xeon).", "r²SCAN single point at another spin, in VASP, in the small cell (80 atoms): 128 s on 16 vCPUs (Intel Xeon)."]}